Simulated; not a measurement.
{"material": "P-3m1 SbTe(0001) on Pnma SrTa₂O₆(101)", "family": "junctions of semiconductors and insulators", "design": {"substrate": "SrTa2O6", "film": "SbTe", "fit": 1}, "method": "Our DFT code. r²SCAN+rVV10 with PAW at 480 eV and a dipole correction, on two stoichiometric slabs that meet at one interface, in vacuum. A metal's slab is about 12 Å thick, and another's about 18 to 22 Å, or less in the densest crystals. The learned potential PET-MAD, with D3, thins the strained film, relaxes each slab's far face, and searches the placings of a few stored endings. It moves a magnetic metal, and some other magnets, only as a whole, and those thin as a usual metal does. For up to three pairs of endings, DFT then relaxes up to 6 Å on each side of the interface, with the rest of the film rigid, and the same atoms of each slab alone. The values are those of the pair with the highest work of separation less the cost of its two cuts, which is the potential's less what the bare slabs gain in DFT. Band edges are the unstrained bulk crystals' in HSE06, plus spin–orbit shifts from r²SCAN in VASP where an element is as heavy as Cu (in a magnet, only with Se, Br, Te or I). They are lined up by the atoms' potentials in each slab's middle, and followed to the interface along any field there. Where a metal's carriers enter r²SCAN's own bands, they are read just behind the relaxed atoms. The crystals were relaxed once beforehand in VASP's r²SCAN+rVV10, and PET-MAD ranked their faces.", "check_against_measurements": {"summary": "The valence offsets were compared with published measurements on 103 pairs, whatever face was measured, and the conduction offsets on 40, many of them derived from measured gaps. They were 0.91 and 0.93 eV off (root mean square). Half of the valence offsets were within 0.38 eV, but 19 missed by over 1 eV, and the worst by 3.9 eV. Sorted afterwards, those with a face that is said to be made neutral by a partly filled plane, or with a warning of a field, did no better than predicting no change, and those with a gap of over 6 eV were about 1.2 eV off. The work and the dipole are unchecked. About a fifth of the library was added after this comparison: most of its magnets, ordered alloys and semimetals, every crystal of over 24 atoms, and those with Pr, Nd or a noble gas.", "properties": {"valence offset": {"bar": "missed, with a mean error in a change of 0.92 eV, against a bar of 0.35 and 1.76 for predicting no change", "least_change_taken_as_resolved": "0.95 eV"}, "conduction offset": {"bar": "missed, with a mean error in a change of 0.70 eV, against a bar of 0.35 and 1.42 for predicting no change", "least_change_taken_as_resolved": "0.95 eV"}}}, "no_result": "The band edges of bulk SbTe couldn't be calculated, so no DFT was run on the interface. The electrons did not reach self-consistency.", "run_times": ["r²SCAN+rVV10 potentials and edges of a bulk crystal in our DFT code, 2 runs (12 to 36 atoms): 6 to 10 s each on 16 vCPUs (AMD EPYC).", "HSE06 band edges of a bulk crystal in our DFT code (36 atoms): 20 s on 60 vCPUs (AMD EPYC).", "HSE06 band edges of a bulk crystal in our DFT code (12 atoms): 38 s on 16 vCPUs (AMD EPYC).", "structure search with the learned potential PET-MAD and D3 (216 atoms): 641 s on 16 vCPUs (Intel Xeon)."]}